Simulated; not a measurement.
{"formula": "SrNiSi", "space_group": "Pnma", "property": "Bader charges", "method": {"name": "r²SCAN, with Bader's analysis of the density", "program": "our DFT code", "known_error": "In our tests on over 100 crystals, our DFT code's and VASP's mean charges of an element differed by 0.01 e in the median, and by about 0.3 e at most, in perchlorates, where our DFT code's match a calculation with all the electrons."}, "notes": ["A Bader charge is not an oxidation state: in a salt it's usually smaller, and in an alloy it also counts how the atoms share the space.", "Our own script averages the atoms' charges, and gives any maximum of the density on a bond between two like atoms of a non-metal or metalloid to those atoms.", "Electrons between the atoms, as in an electride, count as an atom's unless the density has a maximum there."], "structure": {"cell": {"a": 5.713, "b": 4.074, "c": 11.338}, "sites": [["Sr", "4c", 0.1172, 0.25, 0.146], ["Ni", "4c", 0.0991, 0.25, 0.4545], ["Si", "4c", 0.3732, 0.25, 0.8792]], "relaxed_in": "r²SCAN", "starting_structure": "a guess, made by putting other elements into another crystal's structure, and relaxing or resizing it with learned potentials"}, "values": {"mean_charges_e": {"Sr": 1.37, "Ni": -0.8, "Si": -0.57}, "mean_basin_volumes_Å3": {"Sr": 20.2, "Ni": 18.8, "Si": 26.9}}, "ground_state": {"method": "r²SCAN", "program": "our DFT code", "energy_above_hull_meV_per_atom": 13, "magnetic_order": "none"}, "notes_on_the_results": {"notes": ["The remaining notes are on the crystal's structure and ground state.", "The crystal lies 13 meV per atom above another structure of this formula, one built by analogy with a form of SrPdSi, in space group P2_13."]}, "run_times": {"this_property": ["Our DFT code, r²SCAN single point with Bader charges (12 atoms, 324 k-points): 75 s on 4 vCPUs (Intel Xeon)."]}}